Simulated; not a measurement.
{"series": "A film of polar (Pca2₁) Hf₀.₅Zr₀.₅O₂ (001), 8 cation planes thick, at the polar bulk's lattice, between Hf-ended HfN(111) electrodes, polarised upwards, with one O moved from the film's outermost layer into the electrode", "what_changes": "the defect's depth, from the bottom", "about": "These values are gathered from the members' own records, and the series may have further members that aren't given here. A pair of members is compared in the methods that have both. The methods disagree on it if two put it in opposite orders, each by more than any stated margin, and it's otherwise too close to tell if one is within that margin. Signs are counted likewise. A percentage is null where the mean size is within the margin. Agreement between methods doesn't show that they're right.", "quantities": [{"quantity": "the energy to make the defect, in eV", "methods_and_checks": ["Each is a shorted, periodic stack at 0 K, relaxed in r²SCAN+rVV10 in VASP from one domain, with interfaces that the learned potential PET-MAD proposed. The other methods are single points on that structure. The electrodes are strained onto the film, by amounts and in cells that can differ between members. An alloy is one ordered arrangement. A stack with an electrode of pure Fe, Co or Ni has collinear spin, and any other has no spin, even if it's magnetic. A defect can trade electrons with the electrodes, and a charged one is then a sheet of charge, which can cost more than a dilute one would. Against measurements of which electrode takes more oxygen from Hf₀.₅Zr₀.₅O₂, three of four pairs are in the right order, which just misses our mark. TiN rightly comes before RuO₂, Mo and Pt, but W wrongly comes after Pt, by 0.3 eV (9%). Faces of nearly the same energy can have very different barriers, and the search can miss a lower one. Between HfO₂, Hf₀.₅Zr₀.₅O₂ and ZrO₂ on one electrode, beyond the usual shift between those films, 30% of the barriers differed by over 0.25 eV (14% of their mean), and the worst by 2.5 eV, which can reverse the change on switching. So such a difference may come from the face that was found, and not from the film or electrode."], "members": [{"member": "at the bottom face", "note": "There is one in 79 Å², and the emptied site is -1.4 Å above the bottom cation plane, the atom is -4.2 Å above the bottom cation plane and it has taken the site of one of the electrode's N, so the energy is that of an exchange, and not of an interstitial. It has doubts on large moves of the atoms near its defect.", "r²SCAN+rVV10": 0.89, "PBEsol": 0.93, "LDA": 0.96, "RPBE": 0.79}, {"member": "at the top face", "note": "There is one in 79 Å², and the emptied site is 16.2 Å above the bottom cation plane, the atom is 21.5 Å above the bottom cation plane and it has taken the site of one of the electrode's N, so the energy is that of an exchange, and not of an interstitial. It has doubts on large moves of the atoms near its defect.", "r²SCAN+rVV10": 0.63, "PBEsol": 0.63, "LDA": 0.71, "RPBE": 0.35}], "agreement": {"margin": 0.05, "all methods": {"on_each_member's_sign": {"agree": 2, "disagree": 0}, "on_each_pair's_order": {"agree": 1, "disagree": 0}}, "PBEsol against r²SCAN+rVV10": {"on_each_member's_sign": {"agree": 2, "disagree": 0}, "on_each_pair's_order": {"agree": 1, "disagree": 0}, "mean_difference": 0.02, "mean_absolute_difference_as_percent_of_the_mean_size": 2.6, "mean_absolute_difference_in_changes_between_members_as_percent_of_their_mean_size": 15.4}, "LDA against r²SCAN+rVV10": {"on_each_member's_sign": {"agree": 2, "disagree": 0}, "on_each_pair's_order": {"agree": 1, "disagree": 0}, "mean_difference": 0.075, "mean_absolute_difference_as_percent_of_the_mean_size": 9.9, "mean_absolute_difference_in_changes_between_members_as_percent_of_their_mean_size": 3.8}, "RPBE against r²SCAN+rVV10": {"on_each_member's_sign": {"agree": 2, "disagree": 0}, "on_each_pair's_order": {"agree": 1, "disagree": 0}, "mean_difference": -0.19, "mean_absolute_difference_as_percent_of_the_mean_size": 25.0, "mean_absolute_difference_in_changes_between_members_as_percent_of_their_mean_size": 69.2}}}]}